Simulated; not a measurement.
{"series": "Paramagnetic pairs with Be on a site of B in bulk hexagonal BN, at the charge +1", "what_changes": "its partner (a small v is a vacancy)", "about": "These values are gathered from the members' own records, and the series may have further members that aren't given here. A pair of members is compared in the methods that have both. The methods disagree on it if two put it in opposite orders, each by more than any stated margin, and it's otherwise too close to tell if one is within that margin. Signs are counted likewise. A percentage is null where the mean size is within the margin. Agreement between methods doesn't show that they're right.", "quantities": [{"quantity": "the principal hyperfine coupling of ¹¹B, for the shell and along the axis where it's largest in HSE06, in MHz", "methods_and_checks": ["These are calculated by DFT in VASP, in HSE06, a dielectric-dependent PBE0, r²SCAN and PBEsol, all at HSE06's static structure, with no spin–orbit coupling. Even in the hybrids, a small isotropic part can be off by tens of per cent or more for that reason, as each record's tests on radicals show. Each cell has one k-point. For the same spin density a coupling goes as 1/S. Against measured couplings, HSE06's median error in size was 7% for nuclei other than transition-metal guests' own, which passed our check, and 39% for those, which missed it: d³ and d⁵ ions were too small, and the d⁷ and d⁸ ions of Co, Ni and Cu too large."], "members": [{"member": "Al_B, S = 1", "HSE06": -14.8, "DD-PBE0": -15.4, "r²SCAN": -12.3, "PBEsol": -7.42}, {"member": "Be_B, S = 3/2", "HSE06": -11.7, "DD-PBE0": -12.1, "r²SCAN": -11.2, "PBEsol": -6.94}, {"member": "C_N, S = 1/2", "HSE06": -16.9, "DD-PBE0": -17.1, "r²SCAN": -18.8, "PBEsol": -11.3}, {"member": "Si_B, S = 1/2", "HSE06": -24.8, "DD-PBE0": -25.6, "r²SCAN": -21.5, "PBEsol": -11.9}, {"member": "v_N, S = 1/2", "note": "never the lowest charge", "HSE06": 128.0, "DD-PBE0": 127.0, "r²SCAN": 148.0, "PBEsol": 129.0}], "agreement": {"margin": 1.0, "all methods": {"on_each_member's_sign": {"agree": 5, "disagree": 0}, "on_each_pair's_order": {"agree": 8, "disagree": 0, "too_close_to_tell": 2}}, "DD-PBE0 against HSE06": {"on_each_member's_sign": {"agree": 5, "disagree": 0}, "on_each_pair's_order": {"agree": 10, "disagree": 0}, "mean_difference": -0.6, "mean_absolute_difference_as_percent_of_the_mean_size": 1.5, "mean_absolute_difference_in_changes_between_members_as_percent_of_their_mean_size": 0.6}, "r²SCAN against HSE06": {"on_each_member's_sign": {"agree": 5, "disagree": 0}, "on_each_pair's_order": {"agree": 10, "disagree": 0}, "mean_difference": 4.88, "mean_absolute_difference_as_percent_of_the_mean_size": 14.4, "mean_absolute_difference_in_changes_between_members_as_percent_of_their_mean_size": 15.0}, "PBEsol against HSE06": {"on_each_member's_sign": {"agree": 5, "disagree": 0}, "on_each_pair's_order": {"agree": 8, "disagree": 0, "too_close_to_tell": 2}, "mean_difference": 6.33, "mean_absolute_difference_as_percent_of_the_mean_size": 16.1, "mean_absolute_difference_in_changes_between_members_as_percent_of_their_mean_size": 8.5}}}, {"quantity": "the principal hyperfine coupling of ¹⁴N, for the shell and along the axis where it's largest in HSE06, in MHz", "methods_and_checks": ["These are calculated by DFT in VASP, in HSE06, a dielectric-dependent PBE0, r²SCAN and PBEsol, all at HSE06's static structure, with no spin–orbit coupling. Even in the hybrids, a small isotropic part can be off by tens of per cent or more for that reason, as each record's tests on radicals show. Each cell has one k-point. For the same spin density a coupling goes as 1/S. Against measured couplings, HSE06's median error in size was 7% for nuclei other than transition-metal guests' own, which passed our check, and 39% for those, which missed it: d³ and d⁵ ions were too small, and the d⁷ and d⁸ ions of Co, Ni and Cu too large."], "members": [{"member": "Al_B, S = 1", "HSE06": 45.4, "DD-PBE0": 45.9, "r²SCAN": 52.6, "PBEsol": 32.9}, {"member": "Be_B, S = 3/2", "HSE06": 31.1, "DD-PBE0": 31.4, "r²SCAN": 36.8, "PBEsol": 22.9}, {"member": "C_N, S = 1/2", "HSE06": 74.9, "DD-PBE0": 75.9, "r²SCAN": 81.0, "PBEsol": 46.6}, {"member": "Si_B, S = 1/2", "HSE06": 72.5, "DD-PBE0": 74.6, "r²SCAN": 67.9, "PBEsol": 36.4}, {"member": "v_N, S = 1/2", "note": "never the lowest charge", "HSE06": 11.5, "DD-PBE0": 11.6, "r²SCAN": 12.8, "PBEsol": 10.1}], "agreement": {"margin": 1.0, "all methods": {"on_each_member's_sign": {"agree": 5, "disagree": 0}, "on_each_pair's_order": {"agree": 10, "disagree": 0}}, "DD-PBE0 against HSE06": {"on_each_member's_sign": {"agree": 5, "disagree": 0}, "on_each_pair's_order": {"agree": 10, "disagree": 0}, "mean_difference": 0.8, "mean_absolute_difference_as_percent_of_the_mean_size": 1.7, "mean_absolute_difference_in_changes_between_members_as_percent_of_their_mean_size": 2.8}, "r²SCAN against HSE06": {"on_each_member's_sign": {"agree": 5, "disagree": 0}, "on_each_pair's_order": {"agree": 10, "disagree": 0}, "mean_difference": 3.14, "mean_absolute_difference_as_percent_of_the_mean_size": 10.6, "mean_absolute_difference_in_changes_between_members_as_percent_of_their_mean_size": 16.9}, "PBEsol against HSE06": {"on_each_member's_sign": {"agree": 5, "disagree": 0}, "on_each_pair's_order": {"agree": 10, "disagree": 0}, "mean_difference": -17.3, "mean_absolute_difference_as_percent_of_the_mean_size": 36.7, "mean_absolute_difference_in_changes_between_members_as_percent_of_their_mean_size": 53.2}}}]}